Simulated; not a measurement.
{"formula": "PtZr6Br15", "space_group": "Im-3m", "property": "orbital make-up of the electronic states", "method": {"name": "r²SCAN+rVV10, with Löwdin's projections of the states", "program": "our DFT code", "known_error": "In our tests on 61 crystals, our DFT code and VASP agreed within 0.05 eV on a centre and 1 point on a share nine times in ten, but another choice of orbitals often changes a share by 10 to 60% of itself, and typically moves a centre by 0.1 eV, or by 0.3 for an early metal's d and 0.7 for a metal's p."}, "notes": ["Our DFT code projects the states on free atoms' orbitals, made orthogonal by Löwdin's method, and our own script averages over energy, so counts and shares are approximate.", "A shell's centre is the mean energy of the middle 80% of its filled states, over all its element's atoms, and its marks are the means around their 10% and 90% points. Its count includes its share of the bonds, so a formally empty shell has one too.", "Energies are from the Fermi level, and states are counted down to −12 eV, or −17 for Zr 4d and Br 4p. A shell may have gaps between its marks, so its centre is a mean and needn't be a level. Weight in a distant band can pull a mark far out, and the centre too.", "Densities of states are of both spins, and are converged to about 5%, except beside narrow peaks and in dips. Those at the Fermi level are averaged over about 0.1 eV, so beside a steep edge they take in its tail.", "The rest of the states lies in shells that aren't named, such as most elements' outer s, or in no orbital, as between the atoms. Most metals' empty p shells aren't projected on, so their neighbours' counts and shares take in part of that weight.", "These states are calculated without spin–orbit coupling, which would split Br 4p and Pt 5d."], "structure": {"cell": {"a": 10.777}, "sites": [["Pt", "2a", 0, 0, 0], ["Zr", "12e", 0.2426, 0, 0], ["Br", "6b", 0, 0.5, 0.5], ["Br", "24h", 0, 0.2502, 0.2502]], "relaxed_in": "r²SCAN+rVV10", "starting_structure": "a guess, made by putting other elements into another crystal's structure, and relaxing or resizing it with learned potentials"}, "values": {"filled_shells": {"Pt 5d": {"electrons_per_atom": 8.6, "centre_eV": -5.56, "lower_mark_eV": -6.3, "upper_mark_eV": -4.4}, "Zr 4d": {"electrons_per_atom": 2.6, "centre_eV": -4.33, "lower_mark_eV": -6.4, "upper_mark_eV": -1.3}, "Br 4p": {"electrons_per_atom": 5.3, "centre_eV": -4.99, "lower_mark_eV": -6.4, "upper_mark_eV": -3.7}}, "states_at_the_fermi_level_per_eV_per_atom": 0.49, "mean_states_per_eV_per_atom_in_ranges_from_the_fermi_level": {"−1.5 to 0 eV": 0.057, "−0.3 to 0 eV": 0.15, "0 to 0.3 eV": 0.92, "0 to 1.5 eV": 0.93}, "shares_at_the_fermi_level_percent": {"Zr 4d": 80, "Pt 5d": 10, "Br 4p": 7, "the rest": 4}, "states_at_the_fermi_level_per_eV_per_atom_of_its_element": {"Pt 5d": 1.04, "Zr 4d": 1.42, "Br 4p": 0.049}}, "ground_state": {"method": "r²SCAN+rVV10", "program": "our DFT code", "energy_above_hull_meV_per_atom": 7, "magnetic_order": "none"}, "notes_on_the_results": {"notes": ["Within 1.5 eV of the Fermi level the density of states, per eV and atom and averaged over about 0.1 eV, is highest (2.12) at +0.40 eV. It stays above half of that from +0.23 to +0.78 eV. Unaveraged, it is under 0.002, as in a gap or a very light band, from about −1.28 to −0.18 eV.", "The remaining notes are on the crystal's structure and ground state.", "The ground state's Fermi level lies about 0.1 eV above a gap of about 1.1 eV, with 1 electron between them for every 22 atoms."]}, "run_times": {"this_property": ["Our DFT code, r²SCAN+rVV10 single point with density of states (22 atoms, 5×5×5 k-mesh, 9×9×9 k-mesh for the density of states): 44 s on 16 vCPUs (Intel Xeon)."]}}